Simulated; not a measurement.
{"formula": "BaPd2O3", "space_group": "I4_1/amd", "property": "effective masses", "method": {"name": "r²SCAN without spin–orbit coupling or phonons, as the bare bands' conductivity masses, averaged over each edge's carriers at 300 K", "program": "The DFT code and BoltzTraP2 26.3.1", "known_error": "We have no test on the edges of a gap that may lie between d levels, whose masses depend strongly on the functional."}, "notes": ["A carrier's mass is the harmonic mean over directions.", "The distance to the next band is the least at one k-point, among the states within 0.1 eV of the edge.", "Coordinates of k are in the reciprocal axes of the conventional cell.", "The remaining notes are on the crystal's structure and ground state.", "In our tests on compounds of Rh, Ir, Pd, Pt or Au with oxygen or a halogen, the gap in r²SCAN was typically 30 to 50% narrower than HSE06's, which may itself be too wide."], "caution": "Some of these results are doubtful; see the notes after them.", "values": {"electron_mass_mₑ": 1.2, "electron_masses_by_direction_mₑ": {"in the ab plane": 2.1, "along c": 0.62}, "electron_density_of_states_mass_mₑ": 3.7, "effective_density_of_conduction_states_at_300_K_per_cm3": 1.8e+20, "conduction_bottom_at": "near k = (0.29, 0.29, 0)", "distance_to_the_next_conduction_band_eV": 0.43, "hole_mass_mₑ": 2.5, "hole_masses_by_direction_mₑ": {"in the ab plane": 2.0, "along c": 5.3}, "hole_density_of_states_mass_mₑ": 4.1, "effective_density_of_valence_states_at_300_K_per_cm3": 2.1e+20, "valence_top_at": "zone-boundary point k = (0, 0, 1)", "distance_to_the_next_valence_band_eV": 0.0}, "structure": {"origin_choice": 2, "cell": {"a": 5.927, "c": 10.767}, "sites": [["Ba", "4a", 0, 0.75, 0.125], ["Pd", "8d", 0, 0, 0.5], ["O", "4b", 0, 0.25, 0.375], ["O", "8e", 0, 0.25, 0.1212]], "relaxed_in": "r²SCAN", "starting_structure": "a guess, made by putting other elements into another crystal's structure, and relaxing or resizing it with learned potentials"}, "ground_state": {"method": "r²SCAN", "program": "dft", "energy_above_hull_meV_per_atom": 9, "magnetic_order": "none"}, "notes_on_the_results": {"notes": ["Two bands meet at the valence top.", "The gap of these bands, 1.26 eV, is well under HSE06's with spin–orbit coupling, 2.76, so their edges may be other states than the real ones, or have other shapes.", "The remaining notes are on the crystal's structure and ground state.", "The crystal's relaxation began in space group P4_12_12 with 24 atoms in the primitive cell, and ended within 0.03 Å of the higher symmetry of space group I4_1/amd."]}, "run_times": {"this_property": ["r²SCAN single point with band energies, 3 runs (12 atoms, 75 k-points): from 7 s (bands at 21 k-points) to 15 s (bands at 38 k-points) on 4 vCPUs (AMD EPYC), summing to 31 s.", "r²SCAN single point with band energies, 4 runs (12 atoms, 75 k-points): from 13 s (bands at 212 k-points) to 30 s (bands at 320 k-points) on 16 vCPUs (AMD EPYC), summing to 91 s.", "BoltzTraP2, band interpolation and Boltzmann transport (12 atoms, 5 bands, 487 irreducible k-points): 23 s on 4 vCPUs (AMD EPYC).", "Together these used 28 vCPU-minutes."]}}